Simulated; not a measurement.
{"formula": "FrRuCl6", "space_group": "R-3m", "property": "effective masses", "method": {"name": "r²SCAN+rVV10 without spin–orbit coupling or phonons, as the bare bands' conductivity masses, averaged over each edge's carriers at 300 K", "program": "The DFT code and BoltzTraP2 26.3.1", "known_error": "We have no test on magnets, whose masses depend strongly on the functional."}, "notes": ["A carrier's mass is the harmonic mean over directions.", "The distance to the next band is the least at one k-point, among the states within 0.1 eV of the edge.", "The masses are averaged over magnetic domains.", "Spin–orbit coupling on its heavy atoms can change the masses markedly.", "The moments are held in their order, which a real crystal may have lost at 300 K. Another order, even of nearly the same energy, can halve or double a heavy mass.", "The remaining notes are on the crystal's structure and ground state.", "Nearly all the compounds of Fr from which the hull is built are copies of like elements' compounds, so a missing competing phase is likelier than usual.", "Without a U, the gap in r²SCAN+rVV10 of a compound with moments on an open d shell can be several times too narrow.", "The magnetic orders were compared without spin–orbit coupling, which is strong on Ru, and can change which is lowest.", "r²SCAN+rVV10 can choose the wrong magnetic order, or give one to a crystal that really has none."], "caution": "Some of these results are doubtful; see the notes after them.", "values": {"electron_mass_mₑ": 1.9, "electron_masses_by_direction_mₑ": {"in the ab plane": 1.6, "along c": 2.8}, "electron_density_of_states_mass_mₑ": 2.8, "effective_density_of_conduction_states_at_300_K_per_cm3": 1.2e+20, "distance_to_the_next_conduction_band_of_its_spin_eV": 0.12, "hole_mass_mₑ": 2.4, "hole_masses_by_direction_mₑ": {"in the ab plane": 2.7, "along c": 2.0}, "hole_density_of_states_mass_mₑ": 3.4, "effective_density_of_valence_states_at_300_K_per_cm3": 1.5e+20, "distance_to_the_next_valence_band_of_its_spin_eV": 0.01}, "structure": {"cell": {"a": 6.75, "c": 18.136}, "sites": [["Fr", "3a", 0, 0, 0], ["Ru", "3b", 0, 0, 0.5], ["Cl", "18h", 0.1613, 0.8387, 0.4272]], "relaxed_in": "r²SCAN+rVV10", "starting_structure": "a guess, made by putting other elements into another crystal's structure, with its cell estimated from like compounds, by learned potentials and a fit to DFT's volumes"}, "ground_state": {"method": "r²SCAN+rVV10", "program": "dft", "energy_above_hull_meV_per_atom": 8, "magnetic_order": "antiferromagnetic"}, "notes_on_the_results": {"notes": ["The gap of these bands, 0.73 eV, is well under HSE06's, 1.50, so their edges may be other states than the real ones, or have other shapes.", "The magnetic cell is twice as large as the crystal's primitive cell. That folds the bands, so the next band can be the same one, brought from another wavevector.", "The remaining notes are on the crystal's structure and ground state.", "A non-collinear magnetic order, of which none was calculated, is likely to be lower."]}, "run_times": {"this_property": ["r²SCAN+rVV10 single point with band energies, 6 runs (16 atoms, 100 k-points, spin-polarised): from 44 s (bands at 2 k-points) to 3.4 min (bands at 246 k-points) on 16 vCPUs (Intel Xeon), summing to 12 min.", "BoltzTraP2, band interpolation and Boltzmann transport (16 atoms, 18 bands, 496 irreducible k-points): 9 s on 4 vCPUs (AMD EPYC).", "Together these used 3.2 vCPU-hours."]}}